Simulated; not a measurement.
{"series": "Reactions of RhCl3 in the gas: abstraction at Rh–Cl", "what_changes": "the other molecule", "about": "These values are gathered from the members' own records, and the series may have further members that aren't given here. A pair of members is compared in the methods that have both. The methods disagree on it if two put it in opposite orders, each by more than any stated margin, and it's otherwise too close to tell if one is within that margin. Signs are counted likewise. A percentage is null where the mean size is within the margin. Agreement between methods doesn't show that they're right.", "quantities": [{"quantity": "the reaction's enthalpy at 298 K, in kJ/mol", "methods_and_checks": ["Single points in def2-TZVPD in PySCF, on ωB97X-D3(BJ) structures (or in a few cases ωB97X-V's) that the learned potential OrbMol-v2 proposed, with harmonic thermal terms. Each is one reaction of free molecules in the gas, which was listed by rule, and the pair may react faster in another way. Against measurements on small molecules, ωB97M-V missed three of our five marks. Its reaction enthalpies are off by 7 kJ/mol on average (8%) in 27 cases with no transition metal, which passed, and by 20 (24%) in 14 with one, which missed. Its 16 rates of abstraction are off threefold on average, which passed. Its 12 other rates are off twentyfold, and their changes between like cases by 106%, which missed. The worst are its only two of transition metals: Ti(NMe2)4 with NH3 is ten million times too slow, for no known reason, and Fe(CO)4 with H2, which changes spin, 20,000 times too fast. Its 20 activation energies are off by 7 kJ/mol (42%), which missed. In that order CCSD(T), which lacks that Ti case, is off by 6%, 16%, elevenfold, eightfold and 21%. Four more cases have no calculated rate. Nearly all the rates are of silanes and germanes, and none is of Mo, W, Ru, Rh or Ir, nor of an exchange between centres, a silylation, an addition to an oxo or a transfer of O."], "members": [{"member": "RhCl3 + CH3 → RhCl2 + CH3Cl (RhCl2 as a quartet)", "note": "Its own record has doubts.", "ωB97M-V": -168.4, "PW6B95-D3(BJ)": -157.2, "PBE0-D3(BJ)": -157.2, "r²SCAN-D4": -112.6}, {"member": "RhCl3 + GeH3 → RhCl2 + GeH3Cl (RhCl2 as a quartet)", "note": "Its own record has doubts.", "ωB97M-V": -221.5, "PW6B95-D3(BJ)": -211.5, "PBE0-D3(BJ)": -211.5, "r²SCAN-D4": -178.6}, {"member": "RhCl3 + H → RhCl2 + HCl (RhCl2 as a quartet)", "note": "Its own record has doubts.", "ωB97M-V": -244.7, "PW6B95-D3(BJ)": -231.1, "PBE0-D3(BJ)": -229.3, "r²SCAN-D4": -203.7}, {"member": "RhCl3 + SiCl3 → RhCl2 + SiCl4 (RhCl2 as a quartet)", "note": "Its own record has doubts.", "ωB97M-V": -277.6, "PW6B95-D3(BJ)": -252.5, "PBE0-D3(BJ)": -252.8, "r²SCAN-D4": -220.8}, {"member": "RhCl3 + SiH3 → RhCl2 + SiH3Cl (RhCl2 as a quartet)", "note": "Its own record has doubts.", "ωB97M-V": -275.1, "PW6B95-D3(BJ)": -257.1, "PBE0-D3(BJ)": -253.4, "r²SCAN-D4": -221.0}], "agreement": {"margin": 4.0, "all methods": {"on_each_member's_sign": {"agree": 5, "disagree": 0}, "on_each_pair's_order": {"agree": 9, "disagree": 0, "too_close_to_tell": 1}}, "PW6B95-D3(BJ) against ωB97M-V": {"on_each_member's_sign": {"agree": 5, "disagree": 0}, "on_each_pair's_order": {"agree": 9, "disagree": 0, "too_close_to_tell": 1}, "mean_difference": 15.6, "mean_absolute_difference_as_percent_of_the_mean_size": 6.6, "mean_absolute_difference_in_changes_between_members_as_percent_of_their_mean_size": 13.6}, "PBE0-D3(BJ) against ωB97M-V": {"on_each_member's_sign": {"agree": 5, "disagree": 0}, "on_each_pair's_order": {"agree": 9, "disagree": 0, "too_close_to_tell": 1}, "mean_difference": 16.6, "mean_absolute_difference_as_percent_of_the_mean_size": 7.0, "mean_absolute_difference_in_changes_between_members_as_percent_of_their_mean_size": 14.7}, "r²SCAN-D4 against ωB97M-V": {"on_each_member's_sign": {"agree": 5, "disagree": 0}, "on_each_pair's_order": {"agree": 9, "disagree": 0, "too_close_to_tell": 1}, "mean_difference": 50.1, "mean_absolute_difference_as_percent_of_the_mean_size": 21.1, "mean_absolute_difference_in_changes_between_members_as_percent_of_their_mean_size": 16.4}}}, {"quantity": "the enthalpy of the fastest path's highest saddle over the free reactants at 298 K, in kJ/mol", "methods_and_checks": ["Single points in def2-TZVPD in PySCF, on ωB97X-D3(BJ) structures (or in a few cases ωB97X-V's) that the learned potential OrbMol-v2 proposed, with harmonic thermal terms. Each is one reaction of free molecules in the gas, which was listed by rule, and the pair may react faster in another way. Against measurements on small molecules, ωB97M-V missed three of our five marks. Its reaction enthalpies are off by 7 kJ/mol on average (8%) in 27 cases with no transition metal, which passed, and by 20 (24%) in 14 with one, which missed. Its 16 rates of abstraction are off threefold on average, which passed. Its 12 other rates are off twentyfold, and their changes between like cases by 106%, which missed. The worst are its only two of transition metals: Ti(NMe2)4 with NH3 is ten million times too slow, for no known reason, and Fe(CO)4 with H2, which changes spin, 20,000 times too fast. Its 20 activation energies are off by 7 kJ/mol (42%), which missed. In that order CCSD(T), which lacks that Ti case, is off by 6%, 16%, elevenfold, eightfold and 21%. Four more cases have no calculated rate. Nearly all the rates are of silanes and germanes, and none is of Mo, W, Ru, Rh or Ir, nor of an exchange between centres, a silylation, an addition to an oxo or a transfer of O."], "members": [{"member": "RhCl3 + CH3 → RhCl2 + CH3Cl (RhCl2 as a quartet)", "note": "Its own record has doubts.", "ωB97M-V": -83.4, "PW6B95-D3(BJ)": -84.8, "PBE0-D3(BJ)": -83.8, "r²SCAN-D4": -74.5}, {"member": "RhCl3 + GeH3 → RhCl2 + GeH3Cl (RhCl2 as a quartet)", "note": "Its own record has doubts.", "ωB97M-V": -227.1, "PW6B95-D3(BJ)": -225.5, "PBE0-D3(BJ)": -223.4, "r²SCAN-D4": -208.6}, {"member": "RhCl3 + H → RhCl2 + HCl (RhCl2 as a quartet)", "note": "Its own record has doubts.", "ωB97M-V": -198.6, "PW6B95-D3(BJ)": -202.6, "PBE0-D3(BJ)": -207.9, "r²SCAN-D4": -218.2}, {"member": "RhCl3 + SiH3 → RhCl2 + SiH3Cl (RhCl2 as a quartet)", "note": "Its own record has doubts.", "ωB97M-V": -246.0, "PW6B95-D3(BJ)": -240.2, "PBE0-D3(BJ)": -234.7, "r²SCAN-D4": -221.4}], "agreement": {"margin": 4.0, "all methods": {"on_each_member's_sign": {"agree": 4, "disagree": 0}, "on_each_pair's_order": {"agree": 4, "disagree": 1, "too_close_to_tell": 1}}, "PW6B95-D3(BJ) against ωB97M-V": {"on_each_member's_sign": {"agree": 4, "disagree": 0}, "on_each_pair's_order": {"agree": 6, "disagree": 0}, "mean_difference": 0.5, "mean_absolute_difference_as_percent_of_the_mean_size": 1.7, "mean_absolute_difference_in_changes_between_members_as_percent_of_their_mean_size": 6.3}, "PBE0-D3(BJ) against ωB97M-V": {"on_each_member's_sign": {"agree": 4, "disagree": 0}, "on_each_pair's_order": {"agree": 6, "disagree": 0}, "mean_difference": 1.32, "mean_absolute_difference_as_percent_of_the_mean_size": 3.3, "mean_absolute_difference_in_changes_between_members_as_percent_of_their_mean_size": 12.8}, "r²SCAN-D4 against ωB97M-V": {"on_each_member's_sign": {"agree": 4, "disagree": 0}, "on_each_pair's_order": {"agree": 4, "disagree": 1, "too_close_to_tell": 1}, "mean_difference": 8.1, "mean_absolute_difference_as_percent_of_the_mean_size": 9.5, "mean_absolute_difference_in_changes_between_members_as_percent_of_their_mean_size": 27.5}}}]}